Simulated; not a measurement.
{"material": "Fm-3m LaS(100) on Pn-3m SiC₂N₄(100)", "family": "metals on semiconductors and insulators", "design": {"substrate": "SiC2N4", "film": "LaS", "fit": 1}, "method": "Our DFT code. r²SCAN+rVV10 with PAW at 480 eV and a dipole correction, on two stoichiometric slabs that meet at one interface, in vacuum. A metal's slab is about 12 Å thick, and another's about 18 to 22 Å, or less in the densest crystals. The learned potential PET-MAD, with D3, thins the strained film, relaxes each slab's far face, and searches the placings of a few stored endings. It moves a magnetic metal, and some other magnets, only as a whole, and those thin as a usual metal does. For up to three pairs of endings, DFT then relaxes up to 6 Å on each side of the interface, with the rest of the film rigid, and the same atoms of each slab alone. The values are those of the pair with the highest work of separation less the cost of its two cuts, which is the potential's less what the bare slabs gain in DFT. Band edges are the unstrained bulk crystals' in HSE06, plus spin–orbit shifts from r²SCAN in VASP where an element is as heavy as Cu (in a magnet, only with Se, Br, Te or I). They are lined up by the atoms' potentials in each slab's middle, and followed to the interface along any field there. Where a metal's carriers enter r²SCAN's own bands, they are read just behind the relaxed atoms. The crystals were relaxed once beforehand in VASP's r²SCAN+rVV10, and PET-MAD ranked their faces.", "check_against_measurements": {"summary": "The barriers were compared with published measurements on 249 pairs, whatever face was measured and with a pair's two barriers related by its measured gap, and were 0.45 eV off for electrons and 0.53 for holes (root mean square), with the largest misses on wide gaps. Their differences between two substrates under one metal beat predicting none, though for electrons only narrowly without the gaps of over 5 eV, but those between two metals on one substrate didn't: they were 0.44 eV off against 0.38, though 70% of those measured at 0.2 eV or more had the right sign. The works were compared with those of 62 pairs, mostly from liquid drops on ceramics or glass and then raised by 28% (the median by which the solid metals' calculated surface energies exceed their liquids' measured surface tensions), and were 0.76 J/m² too high on average, most of all on nitrides, SiC and diamond, and their differences were worse than predicting none (1.04 against 0.54 J/m²). The dipole is unchecked. Where two metals' barriers were calculated to differ by 0.65 eV or more, the measured difference was typically a third of that, so a ranking of metals is the calculation's, and may not hold in real contacts. The 25 electron barriers that were calculated at 0.6 eV or less, with 1.5 eV or more for holes, were 0.5 eV too low on average. About a fifth of the library was added after this comparison: most of its magnets, ordered alloys and semimetals, every crystal of over 24 atoms, and those with Pr, Nd or a noble gas. Eleven electron barriers with those metals, seven of them Cr's, were then 0.77 eV off, or 0.43 without Cr on BN, which was 2.2 eV too low. Three more were stopped unfinished.", "properties": {"electron barrier": {"bar": "missed, with an error in a change of substrate of 0.63 eV, against a bar of 0.40 and 1.31 for predicting no change", "least_change_taken_as_resolved": "0.65 eV"}, "hole barrier": {"bar": "missed, with an error in a change of substrate of 0.80 eV, against a bar of 0.40 and 1.71 for predicting no change", "least_change_taken_as_resolved": "0.8 eV"}}, "failed": {"a barrier's change between two metals on one substrate": "an error of 0.44 eV, against a bar of 0.40 and 0.38 for predicting no change", "work of separation": "an error in a change of 1.04 J/m², against a bar of 0.45 and 0.54 for predicting no change"}}, "known_limit": "Against measurements of liquid metals on crystals with a gap, this method's works of separation did worse than predicting no change. They are those of ideal, clean faces, and can be many times the measured ones, above all on diamond, SiC and nitrides.", "no_result": "In the learned potential PET-MAD the two crystals' atoms mix at once, so the search found no abrupt interface.", "run_times": ["a step, with no result: 532 s on 16 vCPUs (AMD EPYC).", "r²SCAN+rVV10 potentials and edges of a bulk crystal in our DFT code (14 atoms): 5 s on 16 vCPUs (AMD EPYC).", "HSE06 band edges of a bulk crystal in our DFT code (14 atoms): 7 s on 16 vCPUs (AMD EPYC)."]}